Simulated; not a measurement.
{"series": "Selective deposition: MoF₆ [molybdenum hexafluoride] on a layer of each inhibitor on bare Mo(110)", "what_changes": "the inhibitor", "about": "These values are gathered from the members' own records, and the series may have further members that aren't given here. A pair of members is compared in the methods that have both. The methods disagree on it if two put it in opposite orders, each by more than any stated margin, and it's otherwise too close to tell if one is within that margin. Signs are counted likewise. A percentage is null where the mean size is within the margin. Agreement between methods doesn't show that they're right.", "quantities": [{"quantity": "the whole precursor's adsorption energy on the full layer, in eV", "methods_and_checks": ["Plane-wave PAW DFT on slabs in the DFT code. Learned potentials proposed the structures, r²SCAN+rVV10 converged them, and any other method is a single point on those. Energies have no zero-point terms. Each member has the fastest of its searched reactions, by transition-state theory at 250 °C and 10 Pa, so the sort can change along the series. A product can fall back until its by-product leaves, or until a further step uses it up, which is assumed to take a second. An H atom that splits off an arriving molecule on a metal is assumed not to return. The layer is one packing in a small periodic cell, on an ideal slab, and a missing molecule repeats in every cell. A real layer has a range of gaps, and boundaries and dirt, and can spread aside to make room. A co-reactant can also change it, as by hydrolysing a silane's remaining ligands. So these numbers don't say whether a real film grows. No barrier in a layer has been checked against a measurement. Forty cases on layers were searched again, from another seed and with twice the effort. In r²SCAN+rVV10, 76 bound states moved by 0.06 eV on average (5% of the binding), and three were lower by 0.2 to 0.9 eV. 126 reactions' tops moved by 0.15 eV (13% of their mean distance from the gas's level): 12 were lower by 0.2 to 1.3 eV, and 14 higher by 0.2 to 1.0. So the fastest rate at 250 °C moved over a hundredfold on 17 of 75 faces. Both searches share their potentials and their rules for sites, and can miss the same path. These are calculated steps on ideal slabs, and no forecast of whether or where a film grows, even where the methods agree. A rule that we built on such steps called 22 of 50 published cases of selective deposition rightly (44%), where always saying “no selectivity” gets 25."], "members": [{"member": "AcOH [acetic acid]", "note": "It's held by a transfer of charge, with no bond, and so this depends on its coverage.", "r²SCAN+rVV10": -1.28, "rev-vdW-DF2": -0.96, "optB88-vdW": -1.19}, {"member": "BuPO₃H₂ [butylphosphonic acid]", "note": "It's held by a transfer of charge, with no bond, and so this depends on its coverage.", "r²SCAN+rVV10": -1.52, "rev-vdW-DF2": -1.3, "optB88-vdW": -1.47}, {"member": "EtOH [ethanol]", "note": "It's held by a transfer of charge, with no bond, and so this depends on its coverage.", "r²SCAN+rVV10": -2.45, "rev-vdW-DF2": -1.98, "optB88-vdW": -2.25}, {"member": "Hacac [acetylacetone (enol)]", "note": "It's held by a transfer of charge, with no bond, and so this depends on its coverage.", "r²SCAN+rVV10": -1.69, "rev-vdW-DF2": -1.38, "optB88-vdW": -1.59}, {"member": "Si(nPr)(OMe)₃ [trimethoxy(propyl)silane]", "note": "It's held by a transfer of charge, with no bond, and so this depends on its coverage.", "r²SCAN+rVV10": -2.12, "rev-vdW-DF2": -1.72, "optB88-vdW": -2.03}, {"member": "SiMe₂(NMe₂)₂ [bis(dimethylamino)dimethylsilane]", "note": "It's held by a transfer of charge, with no bond, and so this depends on its coverage.", "r²SCAN+rVV10": -2.65, "rev-vdW-DF2": -2.18, "optB88-vdW": -2.44}, {"member": "SiMe₃(NMe₂) [(dimethylamino)trimethylsilane]", "r²SCAN+rVV10": -2.8, "rev-vdW-DF2": -2.0, "optB88-vdW": -2.3}, {"member": "aniline", "note": "It's held by a transfer of charge, with no bond, and so this depends on its coverage.", "r²SCAN+rVV10": -2.11, "rev-vdW-DF2": -1.71, "optB88-vdW": -1.95}, {"member": "hexyne [3-hexyne]", "note": "It binds more strongly beyond a barrier to its entry. It's held by a transfer of charge, with no bond, and so this depends on its coverage.", "r²SCAN+rVV10": -1.5, "rev-vdW-DF2": -1.21, "optB88-vdW": -1.42}, {"member": "pyridine", "note": "It's held by a transfer of charge, with no bond, and so this depends on its coverage.", "r²SCAN+rVV10": -2.41, "rev-vdW-DF2": -1.99, "optB88-vdW": -2.28}]}, {"quantity": "the energy of the fastest reaction's top on the full layer, from the reactants, in eV", "methods_and_checks": ["Plane-wave PAW DFT on slabs in the DFT code. Learned potentials proposed the structures, r²SCAN+rVV10 converged them, and any other method is a single point on those. Energies have no zero-point terms. Each member has the fastest of its searched reactions, by transition-state theory at 250 °C and 10 Pa, so the sort can change along the series. A product can fall back until its by-product leaves, or until a further step uses it up, which is assumed to take a second. An H atom that splits off an arriving molecule on a metal is assumed not to return. The layer is one packing in a small periodic cell, on an ideal slab, and a missing molecule repeats in every cell. A real layer has a range of gaps, and boundaries and dirt, and can spread aside to make room. A co-reactant can also change it, as by hydrolysing a silane's remaining ligands. So these numbers don't say whether a real film grows. No barrier in a layer has been checked against a measurement. Forty cases on layers were searched again, from another seed and with twice the effort. In r²SCAN+rVV10, 76 bound states moved by 0.06 eV on average (5% of the binding), and three were lower by 0.2 to 0.9 eV. 126 reactions' tops moved by 0.15 eV (13% of their mean distance from the gas's level): 12 were lower by 0.2 to 1.3 eV, and 14 higher by 0.2 to 1.0. So the fastest rate at 250 °C moved over a hundredfold on 17 of 75 faces. Both searches share their potentials and their rules for sites, and can miss the same path. These are calculated steps on ideal slabs, and no forecast of whether or where a film grows, even where the methods agree. A rule that we built on such steps called 22 of 50 published cases of selective deposition rightly (44%), where always saying “no selectivity” gets 25."], "members": [{"member": "AcOH [acetic acid]", "note": "[O]* + MoF₆ → F* + [O]MoF₅*, where the inhibitor's group is in square brackets, and the product has changes beyond this equation (with all the products on the surface, 1 more F parted from the Mo). It's taken to have no barrier, which DFT didn't test. Somewhere on its path other bonds changed too, or an inhibitor was pushed up."}, {"member": "BuPO₃H₂ [butylphosphonic acid]", "note": "MoF₆ → its products* (Mo–F parted). Its top is a constrained structure, and no saddle. Somewhere on its path inhibitors have moved across the face, with no barrier calculated for that. Somewhere on its path other bonds changed too, or an inhibitor was pushed up.", "rev-vdW-DF2": 2.15, "optB88-vdW": 1.79}, {"member": "EtOH [ethanol]", "note": "MoF₆ → its products* (Mo–F parted). It's taken to have no barrier, which DFT didn't test. Somewhere on its path inhibitors have moved across the face, with no barrier calculated for that."}, {"member": "Hacac [acetylacetone (enol)]", "note": "MoF₆ → its products* (Mo–F parted). Somewhere on its path inhibitors have moved across the face, with no barrier calculated for that.", "r²SCAN+rVV10": -1.48, "rev-vdW-DF2": -0.23, "optB88-vdW": -0.67}, {"member": "Si(nPr)(OMe)₃ [trimethoxy(propyl)silane]", "note": "MoF₆ → its products* (Mo–F parted), between the inhibitors. Its top is a constrained structure, and no saddle. Somewhere on its path other bonds changed too, or an inhibitor was pushed up.", "r²SCAN+rVV10": -1.88, "rev-vdW-DF2": -1.4, "optB88-vdW": -1.73}, {"member": "SiMe₂(NMe₂)₂ [bis(dimethylamino)dimethylsilane]", "note": "MoF₆ → MoF₄* + F* + F*. It's taken to have no barrier, which DFT didn't test. Somewhere on its path inhibitors have moved across the face, with no barrier calculated for that."}, {"member": "SiMe₃(NMe₂) [(dimethylamino)trimethylsilane]", "note": "MoF₆ → its products* (Mo–F parted). It's taken to have no barrier, which DFT didn't test. Somewhere on its path inhibitors have moved across the face, with no barrier calculated for that."}, {"member": "aniline", "note": "MoF₆ → MoF₄* + F* + F*. Somewhere on its path inhibitors have moved across the face, with no barrier calculated for that.", "r²SCAN+rVV10": -1.29, "rev-vdW-DF2": -0.38, "optB88-vdW": -0.98}, {"member": "hexyne [3-hexyne]", "note": "MoF₆ → MoF₅* + F*. Its top is a constrained structure, and no saddle.", "r²SCAN+rVV10": -0.83, "rev-vdW-DF2": -0.25, "optB88-vdW": -0.52}, {"member": "pyridine", "note": "MoF₆ → its products* (Mo–F parted). Its top is a constrained structure, and no saddle. Somewhere on its path inhibitors have moved across the face, with no barrier calculated for that.", "r²SCAN+rVV10": -1.6, "rev-vdW-DF2": -1.04, "optB88-vdW": -1.39}]}, {"quantity": "the whole precursor's adsorption energy on the layer with one molecule missing, in eV", "methods_and_checks": ["Plane-wave PAW DFT on slabs in the DFT code. Learned potentials proposed the structures, r²SCAN+rVV10 converged them, and any other method is a single point on those. Energies have no zero-point terms. Each member has the fastest of its searched reactions, by transition-state theory at 250 °C and 10 Pa, so the sort can change along the series. A product can fall back until its by-product leaves, or until a further step uses it up, which is assumed to take a second. An H atom that splits off an arriving molecule on a metal is assumed not to return. The layer is one packing in a small periodic cell, on an ideal slab, and a missing molecule repeats in every cell. A real layer has a range of gaps, and boundaries and dirt, and can spread aside to make room. A co-reactant can also change it, as by hydrolysing a silane's remaining ligands. So these numbers don't say whether a real film grows. No barrier in a layer has been checked against a measurement. Forty cases on layers were searched again, from another seed and with twice the effort. In r²SCAN+rVV10, 76 bound states moved by 0.06 eV on average (5% of the binding), and three were lower by 0.2 to 0.9 eV. 126 reactions' tops moved by 0.15 eV (13% of their mean distance from the gas's level): 12 were lower by 0.2 to 1.3 eV, and 14 higher by 0.2 to 1.0. So the fastest rate at 250 °C moved over a hundredfold on 17 of 75 faces. Both searches share their potentials and their rules for sites, and can miss the same path. These are calculated steps on ideal slabs, and no forecast of whether or where a film grows, even where the methods agree. A rule that we built on such steps called 22 of 50 published cases of selective deposition rightly (44%), where always saying “no selectivity” gets 25."], "members": [{"member": "AcOH [acetic acid]", "note": "No sound bound state of the whole precursor was found, but a pose reacted as DFT relaxed it."}, {"member": "BuPO₃H₂ [butylphosphonic acid]", "note": "It's held by a transfer of charge, with no bond, and so this depends on its coverage.", "r²SCAN+rVV10": -2.15, "rev-vdW-DF2": -1.74, "optB88-vdW": -2.0}, {"member": "EtOH [ethanol]", "r²SCAN+rVV10": -4.14, "rev-vdW-DF2": -2.99, "optB88-vdW": -3.42}, {"member": "Hacac [acetylacetone (enol)]", "note": "No sound bound state of the whole precursor was found."}, {"member": "Si(nPr)(OMe)₃ [trimethoxy(propyl)silane]", "r²SCAN+rVV10": -5.0, "rev-vdW-DF2": -4.28, "optB88-vdW": -4.54}, {"member": "SiMe₂(NMe₂)₂ [bis(dimethylamino)dimethylsilane]", "r²SCAN+rVV10": -5.05, "rev-vdW-DF2": -4.27, "optB88-vdW": -4.53}, {"member": "SiMe₃(NMe₂) [(dimethylamino)trimethylsilane]", "r²SCAN+rVV10": -4.02, "rev-vdW-DF2": -3.16, "optB88-vdW": -3.49}, {"member": "aniline", "note": "No sound bound state of the whole precursor was found, but a pose reacted as DFT relaxed it."}, {"member": "hexyne [3-hexyne]", "r²SCAN+rVV10": -3.7, "rev-vdW-DF2": -2.66, "optB88-vdW": -3.06}, {"member": "pyridine", "r²SCAN+rVV10": -3.09, "rev-vdW-DF2": -2.18, "optB88-vdW": -2.53}]}, {"quantity": "the energy of the fastest reaction's top on the layer with one molecule missing, from the reactants, in eV", "methods_and_checks": ["Plane-wave PAW DFT on slabs in the DFT code. Learned potentials proposed the structures, r²SCAN+rVV10 converged them, and any other method is a single point on those. Energies have no zero-point terms. Each member has the fastest of its searched reactions, by transition-state theory at 250 °C and 10 Pa, so the sort can change along the series. A product can fall back until its by-product leaves, or until a further step uses it up, which is assumed to take a second. An H atom that splits off an arriving molecule on a metal is assumed not to return. The layer is one packing in a small periodic cell, on an ideal slab, and a missing molecule repeats in every cell. A real layer has a range of gaps, and boundaries and dirt, and can spread aside to make room. A co-reactant can also change it, as by hydrolysing a silane's remaining ligands. So these numbers don't say whether a real film grows. No barrier in a layer has been checked against a measurement. Forty cases on layers were searched again, from another seed and with twice the effort. In r²SCAN+rVV10, 76 bound states moved by 0.06 eV on average (5% of the binding), and three were lower by 0.2 to 0.9 eV. 126 reactions' tops moved by 0.15 eV (13% of their mean distance from the gas's level): 12 were lower by 0.2 to 1.3 eV, and 14 higher by 0.2 to 1.0. So the fastest rate at 250 °C moved over a hundredfold on 17 of 75 faces. Both searches share their potentials and their rules for sites, and can miss the same path. These are calculated steps on ideal slabs, and no forecast of whether or where a film grows, even where the methods agree. A rule that we built on such steps called 22 of 50 published cases of selective deposition rightly (44%), where always saying “no selectivity” gets 25."], "members": [{"member": "AcOH [acetic acid]", "note": "MoF₆ → MoF₄* + F* + F*. Its top is a constrained structure, and no saddle. Somewhere on its path other bonds changed too, or an inhibitor was pushed up.", "r²SCAN+rVV10": -2.57, "rev-vdW-DF2": -1.48, "optB88-vdW": -1.75}, {"member": "BuPO₃H₂ [butylphosphonic acid]", "note": "[C₄H₉O₃P]H* + MoF₆ → [C₄H₉O₃P]MoF₅* + HF, where the inhibitor's group is in square brackets. Its top is a constrained structure, and no saddle.", "r²SCAN+rVV10": -1.08, "rev-vdW-DF2": -0.1, "optB88-vdW": -0.41}, {"member": "EtOH [ethanol]", "note": "MoF₆ → its products* (Mo–F parted). It's taken to have no barrier, which DFT didn't test."}, {"member": "Hacac [acetylacetone (enol)]", "note": "No further reaction was searched, since in the learned potential the precursor reacts freely with the face itself. The products of a reaction in which its Mo–F bond parts didn't keep their bonds as DFT relaxed them."}, {"member": "Si(nPr)(OMe)₃ [trimethoxy(propyl)silane]", "note": "MoF₆ → its products* (Mo–F parted). It's taken to have no barrier, which DFT didn't test."}, {"member": "SiMe₂(NMe₂)₂ [bis(dimethylamino)dimethylsilane]", "note": "MoF₆ → MoF₄* + F* + F*. It's taken to have no barrier, which DFT didn't test."}, {"member": "SiMe₃(NMe₂) [(dimethylamino)trimethylsilane]", "note": "MoF₆ → its products* (Mo–F parted). It's taken to have no barrier, which DFT didn't test."}, {"member": "aniline", "note": "MoF₆ → its products* (Mo–F parted). Its top is a constrained structure, and no saddle.", "r²SCAN+rVV10": -4.44, "rev-vdW-DF2": -3.68, "optB88-vdW": -3.92}, {"member": "hexyne [3-hexyne]", "note": "MoF₆ → its products* (Mo–F parted). It's taken to have no barrier, which DFT didn't test."}, {"member": "pyridine", "note": "MoF₆ → its products* (Mo–F parted). Somewhere on its path inhibitors have moved across the face, with no barrier calculated for that.", "r²SCAN+rVV10": -3.14, "rev-vdW-DF2": -2.29, "optB88-vdW": -2.66}]}]}